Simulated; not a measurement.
{"property": "local vibrational modes of a defect", "host": "4H-SiC", "formula": "SiC", "defect": "Mg on a site of Si paired with an interstitial C", "symbol": "Mg_Si–C_i", "charge": "+1", "space_group_of_the_host": "P6_3mc", "series": ["Local modes of an interstitial C paired with another defect, in 4H-SiC", "Local modes of Mg_Si–C_i in 4H-SiC, by charge", "Local modes of Mg_Si–C_i(+1) across hosts"], "method": "Every value is calculated by DFT, and not measured, in the plane-wave PAW program VASP 6.6.1, and is in the meta-GGA r²SCAN unless it's under another method's name. The cell has 96 sites, on the lattice of r²SCAN in our DFT code, with one mean-value k-point, a cutoff of 500 eV and the PAW files C_GW_new, Mg and Si. Its charge has a uniform background, and its forces no correction for that. Each run began with a rough one in PBEsol, from neutral atoms, whose mismatch in charge can set off a BRMIX warning there. The form and spin that it starts from were the lowest at this charge in HSE06, in a search of many sites, shapes and spins in our DFT code, on an earlier build, in which this charge is stable for some Fermi levels. That leaves out states whose carrier spreads into the host's bands. Such a search misses a lower form in about 4% of cases. r²SCAN relaxed that start, and moved each light atom (C#2 and Mg#1) by ±0.02 Å along three axes. The other force constants began as the perfect supercell's in r²SCAN, with guessed springs for new bonds. Those that a local mode needs were then calculated, by further moves along it, until at least 95% of it lay along calculated moves. That analysis is by our own code. To compare methods, the screened hybrid HSE06 and the GGAs PBEsol and RPBE were each set to relax the defect in that cell, and to move it there along the highest of those modes, up to three (only the highest of a degenerate set), allowing for a small change in their shape. All keep that one lattice. Each method's own would change its values. There is no dispersion term, spin–orbit coupling, temperature or zero-point expansion of the lattice.", "lab_check": "For modes of heavier atoms, r²SCAN passed a check against 45 measured lines in semiconductors, with none in an oxide. It found no mode for one. Its harmonic values of the rest were 2.0% off on average and 9% at worst, and its changes between defects in one host were 8% off, with the right sign in 269 of the 270 that were over 3%. HSE06 was about 2% off, and PBEsol and RPBE 3 to 4% too low. Over both H and heavier atoms, 45 isotope shifts were 4.6% off. Most of the measured lines were read in abstracts, reviews and tables, and no mode in a gap of the host's bands was among them.", "known_error": "In 95 defects in oxides, nitrides and other crystals with wide gaps, a cell of about twice this size changed local modes by 0.5% on average and 2.6% at most, but for one that relaxed otherwise. A 2×2×2 k-mesh changed those of about 120 defects by 0.2% on average and 3% at most. Harder PAW files at 950 eV changed 115 defects' modes by 0.5% on average and 7% at most. Moving every atom changed three defects' by at most 0.2%. A mode near a band's edge can count as local in one cell and not in another, and one can be missed if it's weakly localised, above all in a gap, or if it lies mostly on a displaced neighbour. Under 1,000 cm⁻¹ HSE06's values, which come from its forces, are now and then rough. ", "definitions": "A local mode here lies outside the perfect crystal's phonon bands (over 1% above their top, or in a gap and 2.5% clear of them), and has at least 30% of its kinetic energy on the light atoms and their neighbours. The defect's other atoms may have modes of their own, which are given apart, and only where they were calculated and lie over 2% above the bands. The point group is that of the atoms within about 3 Å of the defect, to 0.05 Å. Modes that it makes degenerate are given as one, at their mean, since the cell's shape and its k-points can split them, and can lower the point group too. Wavenumbers are harmonic unless they're called anharmonic, and are for each element's commonest isotope. Whether a mode shows in infrared absorption or Raman scattering isn't calculated. A light atom's force constants and own wavenumbers are with every other atom held, along its three principal axes, and aren't lines of a spectrum. Its quartiles are those of the wavenumbers among which its kinetic energy along that axis is shared once all atoms move. Inside the host's bands these are rough, since they rest mostly on the perfect crystal's force constants, and are no sharp lines. A small v is a vacancy.", "notes": ["In the search this charge was stable over less than 0.15 eV of Fermi levels in HSE06 and not stable in r²SCAN, so it may not occur in equilibrium."], "structure_in_r²SCAN": {"shape": "One Mg lies between the sites, with 5 C at 1.89 to 2.11 Å and 3 Si at 2.32 to 2.54 Å. One C lies 0.88 Å from a 4-fold site of Si, with 3 C at 1.52 to 1.68 Å and 1 Mg at 1.91 Å. Those two atoms are 1.91 Å apart.", "point_group": "Cs", "atoms_Å": {"Mg#1": "0.000 0.000 0.000", "C#2": "-1.058 -0.599 1.471", "C#3": "-0.489 -0.272 2.838", "C#4": "-1.907 0.538 0.581", "C#5": "-0.499 -1.911 0.579", "C#6": "1.625 0.949 0.206", "C#7": "-0.318 -0.178 -2.074", "Si#8": "1.434 0.842 -1.615", "Si#9": "-0.409 -2.006 -1.499", "Si#10": "-1.948 0.658 -1.490", "Si#11": "-1.997 -1.153 3.602", "Si#12": "2.793 -0.168 1.005"}, "largest_force_left_eV/Å": 0.007}, "electrons_in_r²SCAN": {"net_spin_μB": 1, "moments_in_the_atoms'_spheres_μB": {"C#2": 0.38}, "least_gap_within_one_spin_at_the_k_point_eV": 1.43, "energies_of_other_net_spins_above_it_unrelaxed_eV": {"3 μB": 2.81}}, "top_of_the_host's_phonon_bands_in_r²SCAN": "956 cm⁻¹, from the force constants of a perfect cell of 160 sites. Those lack the long-range field of the longest longitudinal optical waves, which may lie higher, or in a gap. Without that field a gap among the optical bands can also close, and a mode in it then isn't listed.", "local_modes": [{"r²SCAN_wavenumber_cm⁻¹": 1051, "degeneracy": 1, "lies": "10% above the host's phonon bands", "motion": "It's shared by Mg#1 and C#2.", "shares_of_its_kinetic_energy": {"C#2": 0.45, "C#3": 0.26, "C#6": 0.1, "Mg#1": 0.1}, "moves_for_a_longest_of_1": {"Mg#1": "-0.26 -0.15 0.14", "C#2": "-0.02 -0.01 -1.00", "C#3": "0.39 0.22 0.62", "C#4": "-0.01 0.11 0.12", "C#5": "0.09 -0.07 0.12", "C#6": "0.33 0.21 0.27", "C#7": "0.00 0.00 -0.10", "Si#8": "0.01 0.00 -0.07", "Si#11": "-0.05 -0.03 0.01"}, "changes_of_bonds_with_those_moves": {"C#2–C#3": 1.66, "C#2–C#4": -0.52, "C#2–C#5": -0.51, "Mg#1–C#2": -1.06, "Mg#1–C#6": 0.7, "Mg#1–C#5": -0.17, "Mg#1–C#4": -0.17, "Mg#1–C#7": 0.19, "Mg#1–Si#8": 0.37, "Mg#1–Si#9": -0.11, "Mg#1–Si#10": -0.11}, "direction_of_C#2's_move": "1° from the c axis", "isotopes_in_r²SCAN": [{"change": "¹³C in place of ¹²C at C#2", "wavenumber_cm⁻¹": 1034, "shift_cm⁻¹": -16.7}, {"change": "²⁶Mg in place of ²⁴Mg at Mg#1", "wavenumber_cm⁻¹": 1047, "shift_cm⁻¹": -3.7}, {"change": "¹³C in place of ¹²C at C#3", "wavenumber_cm⁻¹": 1042, "shift_cm⁻¹": -9.4}], "by_method_cm⁻¹": {"r²SCAN": 1051, "HSE06": 1067, "PBEsol": 1043, "RPBE": 1038}, "methods'_range_as_%_of_their_mean": 2.8}, {"r²SCAN_wavenumber_cm⁻¹": 992, "degeneracy": 1, "lies": "4% above the host's phonon bands, but so near them that the longest longitudinal optical waves, which the cell lacks, may reach it", "shares_of_its_kinetic_energy": {"C#6": 0.54, "C#3": 0.09, "C#2": 0.08, "Mg#1": 0.08, "Si#8": 0.02}, "moves_for_a_longest_of_1": {"Mg#1": "-0.23 -0.14 0.00", "C#2": "0.12 0.06 0.37", "C#3": "-0.20 -0.11 -0.35", "C#4": "0.11 -0.07 -0.09", "C#5": "-0.02 0.13 -0.09", "C#6": "0.60 0.54 0.60", "Si#8": "0.00 -0.01 -0.14", "Si#12": "-0.04 0.02 -0.05"}, "changes_of_bonds_with_those_moves": {"C#2–C#3": -0.8, "C#2–C#4": 0.16, "C#2–C#5": 0.14, "Mg#1–C#6": 1.12, "Mg#1–C#5": -0.33, "Mg#1–C#4": -0.33, "Mg#1–Si#8": 0.29, "Mg#1–Si#9": -0.15, "Mg#1–Si#10": -0.15}, "isotopes_in_r²SCAN": [{"change": "¹³C in place of ¹²C at C#2", "wavenumber_cm⁻¹": 988, "shift_cm⁻¹": -4.1}, {"change": "²⁶Mg in place of ²⁴Mg at Mg#1", "wavenumber_cm⁻¹": 989, "shift_cm⁻¹": -3.0}, {"change": "¹³C in place of ¹²C at C#6", "wavenumber_cm⁻¹": 972, "shift_cm⁻¹": -20.2}], "by_method_cm⁻¹": {"r²SCAN": 992, "HSE06": 996, "PBEsol": 971, "RPBE": 976}, "methods'_range_as_%_of_their_mean": 2.5}, {"r²SCAN_wavenumber_cm⁻¹": 983, "degeneracy": 1, "lies": "3% above the host's phonon bands, but so near them that the longest longitudinal optical waves, which the cell lacks, may reach it", "motion": "It's mostly a motion of other atoms, with under a tenth of its kinetic energy on C#2 and Mg#1.", "shares_of_its_kinetic_energy": {"C#6": 0.66, "Si#12": 0.07}, "moves_for_a_longest_of_1": {"C#2": "0.00 0.03 0.04", "C#3": "0.00 -0.04 -0.04", "C#4": "-0.04 -0.05 0.00", "C#5": "0.07 0.05 -0.02", "C#6": "0.59 -0.81 0.08", "C#7": "0.02 -0.05 0.01", "Si#8": "-0.04 0.06 -0.02", "Si#12": "-0.11 0.16 -0.08"}, "changes_of_bonds_with_those_moves": {"Mg#1–C#6": 0.15, "Mg#1–C#5": -0.1}, "isotopes_in_r²SCAN": [{"change": "¹³C in place of ¹²C at C#6", "no_value": "It then mixes with other modes, or no longer counts as local."}], "by_method_cm⁻¹": {"r²SCAN": 983, "HSE06": 987, "PBEsol": 964, "RPBE": 971}, "methods'_range_as_%_of_their_mean": 2.4}, {"r²SCAN_wavenumber_cm⁻¹": 721, "degeneracy": 1, "lies": "in the gap between the host's phonon bands, from 627 to 740 cm⁻¹", "shares_of_its_kinetic_energy": {"C#6": 0.46, "Si#8": 0.09, "Mg#1": 0.09, "C#2": 0.05}, "moves_for_a_longest_of_1": {"Mg#1": "-0.21 -0.12 -0.20", "C#2": "-0.26 -0.14 0.14", "C#3": "0.04 0.04 -0.07", "C#4": "-0.07 0.09 0.07", "C#5": "0.07 -0.12 0.08", "C#6": "0.57 0.32 -0.76", "C#7": "0.17 0.01 0.00", "Si#8": "-0.06 -0.03 0.28", "Si#12": "0.02 -0.06 0.07"}, "changes_of_bonds_with_those_moves": {"C#2–C#5": 0.13, "Mg#1–C#2": 0.3, "Mg#1–C#6": 0.83, "Mg#1–C#7": -0.26, "Mg#1–Si#8": -0.21, "Mg#1–Si#9": -0.29, "Mg#1–Si#10": -0.27}, "isotopes_in_r²SCAN": [{"change": "¹³C in place of ¹²C at C#2", "wavenumber_cm⁻¹": 720, "shift_cm⁻¹": -1.5}, {"change": "²⁶Mg in place of ²⁴Mg at Mg#1", "wavenumber_cm⁻¹": 719, "shift_cm⁻¹": -2.5}, {"change": "¹³C in place of ¹²C at C#6", "wavenumber_cm⁻¹": 708, "shift_cm⁻¹": -13.7}]}, {"r²SCAN_wavenumber_cm⁻¹": 699, "degeneracy": 1, "lies": "in the gap between the host's phonon bands, from 627 to 740 cm⁻¹", "motion": "It's mostly a motion of other atoms, with under a tenth of its kinetic energy on C#2 and Mg#1.", "shares_of_its_kinetic_energy": {"C#5": 0.27, "C#4": 0.24, "C#3": 0.17, "C#7": 0.07, "C#2": 0.02}, "moves_for_a_longest_of_1": {"Mg#1": "0.06 -0.11 0.01", "C#2": "0.16 -0.23 0.03", "C#3": "0.38 -0.70 0.08", "C#4": "-0.16 0.89 0.31", "C#5": "-0.73 0.56 -0.39", "C#7": "0.23 -0.45 -0.01", "Si#9": "0.06 0.06 0.01", "Si#10": "-0.07 -0.01 -0.01", "Si#11": "-0.02 0.06 -0.02"}, "changes_of_bonds_with_those_moves": {"C#2–C#4": 0.77, "C#2–C#5": -0.69, "Mg#1–C#5": -0.54, "Mg#1–C#4": 0.55, "Mg#1–Si#9": -0.14, "Mg#1–Si#10": 0.13}, "isotopes_in_r²SCAN": [{"change": "¹³C in place of ¹²C at C#2", "wavenumber_cm⁻¹": 698, "shift_cm⁻¹": -0.6}]}, {"r²SCAN_wavenumber_cm⁻¹": 688, "degeneracy": 1, "lies": "in the gap between the host's phonon bands, from 627 to 740 cm⁻¹", "motion": "It's mostly a motion of other atoms, with under a tenth of its kinetic energy on C#2 and Mg#1.", "shares_of_its_kinetic_energy": {"C#3": 0.66, "Si#11": 0.16}, "moves_for_a_longest_of_1": {"C#2": "-0.10 -0.06 0.00", "C#3": "-0.65 -0.35 0.67", "C#4": "0.02 -0.03 -0.15", "C#5": "0.03 0.01 -0.11", "Si#11": "0.24 0.14 -0.16"}, "changes_of_bonds_with_those_moves": {"C#2–C#3": 0.33, "Mg#1–C#2": 0.12}, "isotopes_in_r²SCAN": [{"change": "¹³C in place of ¹²C at C#3", "wavenumber_cm⁻¹": 670, "shift_cm⁻¹": -17.8}]}, {"r²SCAN_wavenumber_cm⁻¹": 645, "degeneracy": 1, "lies": "in the gap between the host's phonon bands, from 627 to 740 cm⁻¹", "motion": "It's mostly a motion of other atoms, with under a tenth of its kinetic energy on C#2 and Mg#1.", "shares_of_its_kinetic_energy": {"C#7": 0.26, "C#5": 0.08, "C#4": 0.07, "Si#10": 0.06, "Si#9": 0.06, "C#2": 0.05, "C#3": 0.03}, "moves_for_a_longest_of_1": {"Mg#1": "-0.10 -0.06 0.06", "C#2": "0.29 0.14 0.32", "C#3": "0.24 0.13 0.15", "C#4": "-0.20 0.28 -0.40", "C#5": "0.25 -0.37 -0.35", "C#6": "-0.02 0.00 -0.15", "C#7": "-0.88 -0.46 -0.10", "Si#8": "0.07 0.04 -0.14", "Si#9": "0.07 0.29 0.05", "Si#10": "0.30 -0.08 0.05", "Si#11": "-0.04 -0.07 -0.04", "Si#12": "0.01 -0.10 0.08"}, "changes_of_bonds_with_those_moves": {"C#2–C#3": -0.17, "C#2–C#4": 0.73, "C#2–C#5": 0.74, "Mg#1–C#7": 0.31, "Mg#1–Si#8": 0.29, "Mg#1–Si#9": -0.3, "Mg#1–Si#10": -0.3}, "isotopes_in_r²SCAN": [{"change": "¹³C in place of ¹²C at C#2", "wavenumber_cm⁻¹": 645, "shift_cm⁻¹": -0.6}, {"change": "¹³C in place of ¹²C at C#7", "wavenumber_cm⁻¹": 644, "shift_cm⁻¹": -1.1}]}, {"r²SCAN_wavenumber_cm⁻¹": 643, "degeneracy": 1, "lies": "in the gap between the host's phonon bands, from 627 to 740 cm⁻¹", "shares_of_its_kinetic_energy": {"C#7": 0.24, "C#2": 0.12, "C#4": 0.11, "C#5": 0.09, "C#3": 0.04, "Si#9": 0.04, "Si#10": 0.04}, "moves_for_a_longest_of_1": {"Mg#1": "0.00 0.01 0.08", "C#2": "0.56 0.30 0.34", "C#3": "0.28 0.19 0.24", "C#4": "-0.33 0.43 -0.40", "C#5": "0.22 -0.47 -0.31", "C#6": "0.06 0.03 -0.01", "C#7": "0.87 0.46 0.19", "Si#9": "-0.19 -0.18 0.00", "Si#10": "-0.24 -0.07 0.02"}, "changes_of_bonds_with_those_moves": {"C#2–C#3": -0.21, "C#2–C#4": 0.93, "C#2–C#5": 0.83, "Mg#1–C#2": -0.2, "Mg#1–C#5": 0.28, "Mg#1–C#4": 0.29, "Mg#1–C#7": -0.28, "Mg#1–Si#9": 0.23, "Mg#1–Si#10": 0.2}, "isotopes_in_r²SCAN": [{"change": "¹³C in place of ¹²C at C#2", "no_value": "It then mixes with other modes, or no longer counts as local."}, {"change": "¹³C in place of ¹²C at C#7", "no_value": "It then mixes with other modes, or no longer counts as local."}]}], "light_atoms_in_r²SCAN": [{"atom": "C#2", "neighbours_Å": {"C#3": 1.516, "C#4": 1.675, "C#5": 1.682, "Mg#1": 1.909}, "principal_axes": [{"axis": "-0.10 -0.06 0.99", "force_constant_eV/Å²": 32.4, "own_wavenumber_cm⁻¹": 857, "quartiles_cm⁻¹": [570, 990, 1050]}, {"axis": "0.87 0.48 0.12", "force_constant_eV/Å²": 18.5, "own_wavenumber_cm⁻¹": 647, "quartiles_cm⁻¹": [450, 640, 810]}, {"axis": "-0.48 0.88 0.01", "force_constant_eV/Å²": 13.3, "own_wavenumber_cm⁻¹": 548, "quartiles_cm⁻¹": [430, 480, 580]}]}, {"atom": "Mg#1", "neighbours_Å": {"C#6": 1.893, "C#2": 1.909, "C#5": 2.059, "C#4": 2.065, "C#7": 2.106, "Si#8": 2.318, "Si#9": 2.537, "Si#10": 2.539}, "principal_axes": [{"axis": "-0.77 -0.45 0.46", "force_constant_eV/Å²": 43.9, "own_wavenumber_cm⁻¹": 706, "quartiles_cm⁻¹": [360, 650, 890]}, {"axis": "0.39 0.23 0.89", "force_constant_eV/Å²": 16.0, "own_wavenumber_cm⁻¹": 426, "quartiles_cm⁻¹": [220, 280, 450]}, {"axis": "-0.51 0.86 0.00", "force_constant_eV/Å²": 7.31, "own_wavenumber_cm⁻¹": 288, "quartiles_cm⁻¹": [160, 160, 260]}]}], "bonds_by_method_Å": {"C#2–C#3": {"r²SCAN": 1.516, "HSE06": 1.517, "PBEsol": 1.516, "RPBE": 1.52}, "mean from Mg#1 to C#6 and C#2": {"r²SCAN": 1.901, "HSE06": 1.901, "PBEsol": 1.906, "RPBE": 1.908}}, "host_crystal": {"primitive_cell_Å": ["3.0779 0.0000 0.0000", "-1.5390 2.6655 0.0000", "0.0000 0.0000 10.0772"], "supercell_matrices": {"96 sites": [[4, 2, 0], [-2, 2, 0], [1, 2, 1]]}}, "run_times": ["r²SCAN relaxation, force constants and local modes, in VASP, in the small cell (97 atoms): 11,525 s on 16 vCPUs (AMD EPYC).", "HSE06 relaxation and displacements, in VASP, in the small cell (97 atoms): 3,006 s on 32 vCPUs (AMD EPYC).", "PBEsol relaxation and displacements, in VASP, in the small cell (97 atoms): 605 s on 16 vCPUs (AMD EPYC).", "RPBE relaxation and displacements, in VASP, in the small cell (97 atoms): 777 s on 16 vCPUs (AMD EPYC).", "r²SCAN single point at another spin, in VASP, in the small cell (97 atoms): 210 s on 16 vCPUs (AMD EPYC)."]}